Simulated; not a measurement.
{"series": "Local modes of N_Si–v_Si in silicon, by charge", "what_changes": "the charge", "about": "These values are gathered from the members' own records, and the series may have further members that aren't given here. A pair of members is compared in the methods that have both. The methods disagree on it if two put it in opposite orders, each by more than any stated margin, and it's otherwise too close to tell if one is within that margin. Signs are counted likewise. A percentage is null where the mean size is within the margin. Agreement between methods doesn't show that they're right.", "quantities": [{"quantity": "the harmonic wavenumber of the highest local vibrational mode of the defect's light atoms and their neighbours, in cm⁻¹", "methods_and_checks": ["Plane-wave PAW DFT in VASP, by finite displacements, in cells of 64 to 224 sites. Each method relaxes the defect itself, on one fixed lattice. A mode counts as local only outside the host's phonon bands, so a defect with none may still vibrate faster than one whose mode lies in a gap between them. Another method's value is for the mode that is highest in r²SCAN, though it may not be that method's own highest. It's r²SCAN's value times their ratio, which may be from a smaller cell or fewer k-points. A small v is a vacancy. For modes of heavier atoms, r²SCAN passed a check against 45 measured lines in semiconductors, with none in an oxide. It found no mode for one. Its harmonic values of the rest were 2.0% off on average and 9% at worst, and its changes between defects in one host were 8% off, with the right sign in 269 of the 270 that were over 3%. HSE06 was about 2% off, and PBEsol and RPBE 3 to 4% too low."], "members": [{"member": "0", "note": "In r²SCAN it lies 30% above the host's phonon bands. The light atom with the largest share is N (79%), which is nearest to Si at 1.84 Å and Si at 1.84 Å.", "r²SCAN": 673.0, "HSE06": 688.0, "PBEsol": 672.0, "RPBE": 657.0}, {"member": "+1", "note": "In r²SCAN it lies 29% above the host's phonon bands. The light atom with the largest share is N (79%), which is nearest to Si at 1.84 Å and Si at 1.84 Å.", "r²SCAN": 671.0, "HSE06": 689.0, "PBEsol": 674.0, "RPBE": 660.0}], "agreement": {"margin": 10.0, "all methods": {"on_each_member's_sign": {"agree": 2, "disagree": 0}, "on_each_pair's_order": {"agree": 0, "disagree": 0, "too_close_to_tell": 1}}, "HSE06 against r²SCAN": {"on_each_member's_sign": {"agree": 2, "disagree": 0}, "on_each_pair's_order": {"agree": 0, "disagree": 0, "too_close_to_tell": 1}, "mean_difference": 16.5, "mean_absolute_difference_as_percent_of_the_mean_size": 2.5, "mean_absolute_difference_in_changes_between_members_as_percent_of_their_mean_size": null}, "PBEsol against r²SCAN": {"on_each_member's_sign": {"agree": 2, "disagree": 0}, "on_each_pair's_order": {"agree": 0, "disagree": 0, "too_close_to_tell": 1}, "mean_difference": 1.0, "mean_absolute_difference_as_percent_of_the_mean_size": 0.3, "mean_absolute_difference_in_changes_between_members_as_percent_of_their_mean_size": null}, "RPBE against r²SCAN": {"on_each_member's_sign": {"agree": 2, "disagree": 0}, "on_each_pair's_order": {"agree": 0, "disagree": 0, "too_close_to_tell": 1}, "mean_difference": -13.5, "mean_absolute_difference_as_percent_of_the_mean_size": 2.0, "mean_absolute_difference_in_changes_between_members_as_percent_of_their_mean_size": null}}}]}